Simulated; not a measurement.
{"reaction": "TiCpCl3 + SiH3N(CH3)2 → Ti(N(CH3)2)CpCl2 + SiH3Cl", "what": "Exchange of ligands in the gas: Cl on Ti changes places with N(CH3)2 on the Si of SiH3N(CH3)2.", "abbreviations": {"Cp": "cyclopentadienyl, C5H5"}, "about": "One reaction of two uncharged molecules in the gas. The first is a precursor for atomic layer or chemical vapour deposition, a fragment of one or the product of its earlier exchanges, and the other a co-reactant, etchant, by-product or radical that it may meet. Such reactions run where doses overlap, and are only analogues of those on a surface. The reaction was listed by rule, so the same pair may react faster in another way, and its molecules may never have been made. Each is taken as a monomer, though some, such as BH3 and many of Al's, dimerise. Formulas show which atoms are joined, and no multiple bonds.", "method": {"program": "PySCF 2.15.1, in Gaussian basis sets with density fitting. Elements beyond Kr have scalar-relativistic core potentials, and lighter ones no relativity.", "search": "The learned potential OrbMol-v2 searched each molecule's shapes, conformers and spins. It sought the path from random guesses with the bonds half made, and by drawing the free molecules together, and followed each saddle down on both sides. Isomers of one complex are taken to interconvert freely.", "structures": "The lowest few forms of each molecule and the lowest path's saddles were relaxed in ωB97X-D3(BJ), in def2-TZVP with def2-SVP on C and H. So were that path's intermediates, and the reactants' complex and the deepest one where the potential binds them by over 34 kJ/mol, in one whole spin. That functional also gave the harmonic vibrations (by finite differences), the dipoles, the Mayer bond orders and the Hirshfeld charges, whose free atoms are spherical, spin-restricted Hartree–Fock ones.", "energies": "Single points on those structures in def2-TZVPD, with no counterpoise correction. ωB97M-V is the main method, and each molecule has the spin that is lowest in it. Open shells are unrestricted, and so is a singlet saddle, pair's complex or molecule with a partly filled d shell, where ωB97X-D3(BJ) finds that lower. Those states were tested for stability only in that functional, from which the others start. The d⁰ molecules of Cr, Ru and Os were tested too, unless a doubt says otherwise, but are taken as open shells only where all four functionals prefer that by 8 kJ/mol or more, since exact exchange favours it. Other singlet molecules are restricted and untested. r²SCAN has no exact exchange, and usually puts barriers too low. Spin–orbit coupling is left out, but for the levels of free O, OH and halogen atoms, which are from separate first-order PBE0 runs in our DFT code.", "thermal_terms": "Ideal gases at 1 bar, of rigid rotors with unscaled harmonic vibrations, each in one conformer. The entropy of modes under about 100 cm⁻¹ is damped by Grimme's formula. All the methods share these terms.", "rates": "Transition-state theory from the free reactants over each saddle, with Eckart's tunnelling. That is in series with their meeting, as hard spheres 5 Å across, and with the products' parting, by detailed balance with such a meeting (or for a single product, with its falling apart at kT/h). They're forward rates, in the limit of high pressure, with any complex in a steady state. An error of 10 kJ/mol changes one eightfold at 300 °C. The shared entropies' error can be tenfold too, and isn't in the spread."}, "known_errors": ["Against measurements on small molecules, ωB97M-V missed three of our five marks. Its reaction enthalpies are off by 7 kJ/mol on average (8%) in 27 cases with no transition metal, which passed, and by 20 (24%) in 14 with one, which missed. Its 16 rates of abstraction are off threefold on average, which passed. Its 12 other rates are off twentyfold, and their changes between like cases by 106%, which missed. The worst are its only two of transition metals: Ti(NMe2)4 with NH3 is ten million times too slow, for no known reason, and Fe(CO)4 with H2, which changes spin, 20,000 times too fast. Its 20 activation energies are off by 7 kJ/mol (42%), which missed. In that order CCSD(T), which lacks that Ti case, is off by 6%, 16%, elevenfold, eightfold and 21%. Four more cases have no calculated rate. Nearly all the rates are of silanes and germanes, and none is of Mo, W, Ru, Rh or Ir, nor of an exchange between centres, a silylation, an addition to an oxo or a transfer of O.", "In 47 random cases with a rate, most of them small, a separate search from other random starts gave one over ten times higher in 1 (2%), by 300,000 times, and over ten times lower in 2.", "DFT refines only the potential's lowest saddle for a stage, unless that fails. "], "molecules": {"TiCpCl3": {"spin": "singlet", "reacting_bonds": ["Ti–Cl 2.21 Å, order 1.14"], "dipole_D": 4.82, "symmetry_number": 1}, "SiH3N(CH3)2": {"spin": "singlet", "reacting_bonds": ["Si–N 1.72 Å, order 1.11"], "charges_e": ["Si +0.34"], "dipole_D": 1.06, "symmetry_number": 1}, "Ti(N(CH3)2)CpCl2": {"spin": "singlet", "reacting_bonds": ["Ti–N 1.85 Å, order 1.20"], "dipole_D": 4.68, "symmetry_number": 1}, "SiH3Cl": {"spin": "singlet", "reacting_bonds": ["Si–Cl 2.05 Å, order 1.13"], "charges_e": ["Si +0.34"], "dipole_D": 1.34, "symmetry_number": 3}}, "reaction_enthalpy_at_298_K_kJ_mol": {"ωB97M-V": 0.8, "PW6B95-D3(BJ)": 0.8, "PBE0-D3(BJ)": 2.8, "r²SCAN-D4": 2.0, "range": "2.0 kJ/mol, of values near zero", "signs": "too near zero to tell"}, "of_which_zero_point_kJ_mol": 0.9, "reaction_entropy_at_298_K_J_mol_K": -40.5, "ωB97M-V_reaction_free_energy_at_1_bar_kJ_mol": {"100 °C": 15.9, "200 °C": 20.0, "300 °C": 24.0, "400 °C": 28.1}, "paths": [{"whole_spin": "singlet", "tries": 160, "path": "The lowest found. A lower one may exist.", "stages": [{"imaginary_mode_cm-1": "127i", "enthalpy_over_the_free_reactants_at_298_K_kJ_mol": {"ωB97M-V": 53.3, "PW6B95-D3(BJ)": 45.5, "PBE0-D3(BJ)": 54.4, "r²SCAN-D4": 59.9, "range": "14.4 kJ/mol, 27% of their mean size", "signs": "agree"}, "of_which_zero_point_kJ_mol": 8.1, "entropy_at_298_K_J_mol_K": -226.4, "parting": ["Ti–Cl 2.87 Å, order 0.31", "Si–N 2.33 Å, order 0.31"], "forming": ["Ti–N 1.98 Å, order 0.82", "Si–Cl 2.11 Å, order 0.93"], "charge_on_the_first_reactants_atoms_e": 0.01, "structure_Å": "Ti 0.00 0.00 0.00; C -0.96 2.07 0.38; H -1.33 2.60 -0.50; C 0.36 2.13 0.89; H 1.17 2.72 0.48; C 0.45 1.22 1.97; H 1.32 1.03 2.58; C -0.82 0.61 2.13; H -1.08 -0.15 2.87; C -1.70 1.15 1.16; H -2.73 0.85 0.99; Cl -0.63 -2.44 1.37; Cl 1.00 0.96 -1.80; Cl -1.73 -0.82 -1.21; C 2.96 -0.39 0.67; H 3.27 0.24 -0.19; H 2.96 0.23 1.57; H 3.72 -1.18 0.81; N 1.65 -0.99 0.44; C 1.71 -1.90 -0.72; H 2.12 -2.88 -0.42; H 0.71 -2.09 -1.14; H 2.33 -1.48 -1.53; Si 1.27 -2.34 2.29; H 1.56 -1.09 3.01; H 2.40 -3.04 1.64; H 0.93 -3.28 3.41"}]}], "rates": {"°C": [100, 200, 300, 400], "log10_rate_constant_cm3_per_molecule_and_s": {"ωB97M-V": [-25.7, -23.9, -22.7, -21.8], "PW6B95-D3(BJ)": [-24.6, -23.1, -22.0, -21.2], "PBE0-D3(BJ)": [-25.9, -24.0, -22.8, -21.9], "r²SCAN-D4": [-26.6, -24.6, -23.3, -22.4], "range": [2.0, 1.5, 1.3, 1.2]}, "ωB97M-V_log10_chance_per_collision": [-16.2, -14.4, -13.3, -12.4], "ωB97M-V_limited_at_300_°C_by": "a saddle", "ωB97M-V_tunnelling_factor_at_the_highest_saddle": [1.0, 1.0, 1.0, 1.0]}, "run_times": ["search over shapes, conformers and spins, with the learned potential OrbMol-v2, 4 runs (5 to 22 atoms): 12 to 173 s each on 4 vCPUs (AMD EPYC).", "ωB97X-D3(BJ) relaxations and vibrations, and single points in four functionals, in PySCF (14 atoms): 940 s on 8 vCPUs (AMD EPYC).", "ωB97X-D3(BJ) relaxations and vibrations, and single points in four functionals, in PySCF, 2 runs (5 to 13 atoms): 37 to 245 s each on 4 vCPUs (AMD EPYC).", "ωB97X-D3(BJ) relaxations and vibrations, and single points in four functionals, in PySCF (22 atoms): 2,488 s on 16 vCPUs (Intel Xeon).", "search for a reaction's path, with the learned potential OrbMol-v2, 2 runs (27 atoms): 980 to 1,374 s each on 16 vCPUs (AMD EPYC).", "ωB97X-D3(BJ) saddle search and vibrations, and single points in four functionals, in PySCF (27 atoms): 4,143 s on 16 vCPUs (AMD EPYC)."]}